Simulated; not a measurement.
{"material": "amorphous Si₄₇Al₄₆Ti₇ oxynitride with 11% N", "family": "silicate, aluminate and oxynitride glasses", "design": {"Al": 46, "Mg": 0, "Sr": 0, "La": 0, "Y": 0, "Sc": 0, "Ta": 0, "Ti": 7, "nitrogen": 11}, "nominal_atomic_percent": {"Si": 17.55, "Al": 17.18, "Ti": 2.61, "O": 55.76, "N": 6.89}, "method": "One small cell of this glass, which a learned potential quenched from the melt. r²SCAN in the DFT code relaxed the atoms without spin, in a cell whose volume the potential had set, and HSE06 was run on the result. A gap lies between a cell's highest filled and lowest empty levels at Γ, so tail and defect states count. The formation energy is from the elements' crystals and O₂ and N₂ molecules, with no correction. The quench is many orders of magnitude faster than any real melt's, and the glass has no hydrogen or pores, so a deposited film may be denser or lighter. This composition may crystallise, unmix or lose nitrogen when it is really melted.", "check_against_measurements": "None of these values has been checked against measurements.", "atoms_in_the_cell": {"Al": 14, "N": 6, "O": 44, "Si": 14, "Ti": 2}, "shows_crystalline_order": false, "formation_energy_ev_per_atom": -2.776, "r2scan_gap_ev": 1.773, "hse06_gap_ev": 2.98, "relaxation": {"converged": true, "steps": 7, "energy_change_ev": -0.137, "largest_force_left_ev_per_angstrom": 0.03}, "structure_from_the_learned_potential": {"cubic_cell_side_angstrom": 10.109, "positions_angstrom": {"Al": [[3.308, 2.314, 5.881], [2.217, 2.265, 9.0], [9.624, 8.847, 3.023], [6.361, 7.876, 0.09], [9.816, 8.09, 5.968], [8.344, 5.151, 0.765], [2.36, 9.734, 7.492], [1.072, 0.39, 5.071], [9.758, 4.32, 3.514], [1.035, 5.499, 9.086], [0.624, 1.412, 2.108], [8.004, 0.318, 0.869], [3.515, 0.889, 0.769], [5.271, 5.568, 0.608]], "N": [[6.253, 5.509, 4.688], [8.255, 4.876, 2.592], [1.893, 1.81, 0.827], [1.892, 7.037, 9.768], [9.465, 3.733, 5.27], [6.231, 0.405, 3.738]], "O": [[5.517, 5.437, 2.373], [4.662, 7.205, 0.113], [1.083, 5.264, 3.744], [6.492, 2.397, 8.495], [0.89, 8.793, 7.108], [3.901, 1.644, 9.309], [4.965, 1.846, 5.817], [1.331, 1.118, 3.593], [6.167, 9.685, 6.317], [6.295, 7.136, 6.801], [8.512, 8.812, 6.996], [6.94, 6.207, 0.302], [5.319, 4.625, 7.153], [9.752, 6.052, 0.081], [0.313, 7.843, 1.909], [0.329, 3.251, 2.123], [8.335, 3.67, 9.991], [3.23, 9.283, 0.692], [9.93, 1.003, 6.142], [8.04, 8.444, 3.618], [9.402, 0.238, 1.969], [5.411, 7.895, 3.403], [9.52, 6.488, 5.553], [0.42, 5.158, 7.537], [8.544, 0.947, 9.379], [3.007, 2.987, 7.509], [7.882, 5.082, 6.969], [3.558, 6.044, 4.004], [6.211, 3.088, 3.356], [4.712, 4.261, 9.802], [1.303, 0.775, 8.454], [9.753, 8.737, 9.6], [3.491, 8.706, 8.266], [4.486, 1.489, 2.031], [7.02, 1.601, 1.383], [7.542, 1.772, 5.648], [2.927, 3.522, 4.703], [2.826, 4.295, 2.113], [6.873, 9.007, 1.404], [6.72, 8.785, 8.817], [0.347, 8.95, 4.568], [9.009, 2.697, 7.678], [2.566, 0.619, 6.024], [1.644, 3.981, 9.777]], "Si": [[2.579, 4.736, 3.727], [6.193, 0.922, 5.401], [5.963, 1.676, 2.578], [6.615, 8.97, 3.132], [6.869, 8.58, 7.236], [9.421, 5.096, 6.36], [5.099, 6.352, 3.75], [8.023, 2.53, 8.941], [0.413, 7.542, 0.357], [8.976, 2.339, 6.085], [3.26, 8.061, 9.748], [1.757, 3.449, 1.248], [6.792, 4.585, 3.314], [6.431, 5.542, 6.413]], "Ti": [[4.851, 3.223, 8.355], [9.77, 9.942, 8.202]]}}, "structure_relaxed_by_dft": {"cubic_cell_side_angstrom": 10.109, "positions_angstrom": {"Al": [[3.317, 2.321, 5.862], [2.239, 2.24, 8.993], [9.597, 8.848, 3.039], [6.364, 7.886, 0.092], [9.824, 8.097, 5.963], [8.347, 5.15, 0.772], [2.402, 9.714, 7.435], [1.101, 0.404, 5.007], [9.759, 4.347, 3.509], [1.04, 5.499, 9.074], [0.587, 1.416, 2.073], [7.953, 0.359, 0.893], [3.5, 0.903, 0.792], [5.277, 5.571, 0.598]], "N": [[6.242, 5.493, 4.705], [8.244, 4.874, 2.593], [1.86, 1.791, 0.792], [1.9, 7.041, 9.767], [9.449, 3.748, 5.256], [6.221, 0.408, 3.729]], "O": [[5.526, 5.43, 2.375], [4.666, 7.21, 0.114], [1.077, 5.3, 3.713], [6.498, 2.398, 8.491], [0.893, 8.784, 7.131], [3.916, 1.644, 9.33], [4.983, 1.864, 5.822], [1.348, 1.127, 3.53], [6.17, 9.68, 6.312], [6.329, 7.132, 6.817], [8.533, 8.819, 7.013], [6.946, 6.214, 0.299], [5.326, 4.63, 7.187], [9.763, 6.058, 0.093], [0.307, 7.841, 1.928], [0.324, 3.262, 2.12], [8.353, 3.68, 9.974], [3.228, 9.289, 0.686], [9.988, 1.041, 6.08], [8.019, 8.423, 3.64], [9.351, 0.243, 1.99], [5.403, 7.883, 3.413], [9.489, 6.497, 5.554], [0.407, 5.176, 7.533], [8.559, 0.965, 9.424], [3.009, 2.961, 7.503], [7.883, 5.063, 6.986], [3.55, 6.034, 3.999], [6.189, 3.085, 3.384], [4.733, 4.23, 9.838], [1.344, 0.723, 8.44], [9.801, 8.741, 9.636], [3.509, 8.691, 8.253], [4.412, 1.522, 2.093], [6.939, 1.632, 1.36], [7.561, 1.757, 5.64], [2.884, 3.511, 4.685], [2.806, 4.284, 2.106], [6.852, 9.022, 1.416], [6.715, 8.808, 8.823], [0.351, 8.958, 4.566], [9.023, 2.663, 7.668], [2.585, 0.598, 5.977], [1.651, 3.986, 9.771]], "Si": [[2.561, 4.736, 3.713], [6.202, 0.923, 5.398], [5.905, 1.691, 2.59], [6.6, 8.962, 3.151], [6.889, 8.585, 7.235], [9.408, 5.1, 6.356], [5.095, 6.332, 3.756], [8.034, 2.529, 8.934], [0.442, 7.518, 0.394], [9.0, 2.331, 6.067], [3.266, 8.079, 9.739], [1.746, 3.435, 1.235], [6.785, 4.578, 3.324], [6.436, 5.534, 6.436]], "Ti": [[4.87, 3.221, 8.365], [9.825, 9.905, 8.248]]}}, "run_times": ["a learned potential's quench at 7 K/ps in LAMMPS, 4 melts to a run, 4 runs (399 atoms): 3,558 to 4,199 s each on 4 vCPUs (AMD EPYC).", "a learned potential's quench of 6 small cells in LAMMPS (80 atoms): 260 s on 4 vCPUs (AMD EPYC).", "r²SCAN relaxation, 6 runs (78 to 80 atoms): 36 to 132 s each on 16 vCPUs (Intel Xeon).", "r²SCAN single point, 6 runs (78 to 80 atoms): 8 to 12 s each on 16 vCPUs (Intel Xeon).", "HSE06 single point, 6 runs (78 to 80 atoms): 23 to 40 s each on 16 vCPUs (Intel Xeon)."]}